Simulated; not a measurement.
{"material": "amorphous As₁₄Si₇S₇₉", "family": "chalcogenide glasses", "design": {"Ge": 0, "As": 14, "Sb": 0, "Si": 7, "Ga": 0, "chalcogens": {"S": 100}}, "nominal_atomic_percent": {"As": 14, "Si": 7, "S": 79.0}, "method": "One small cell of this glass, which a learned potential quenched from the melt. r²SCAN-D3 in the DFT code relaxed the atoms without spin, in a cell whose volume the potential had set, and HSE06 was run on the result. A gap lies between a cell's highest filled and lowest empty levels at Γ. The gap without tail states leaves about four orbitals per hundred atoms out of each band. The formation energy is from the elements' crystals, with no correction. The quench is many orders of magnitude faster than any real melt's, and the glass has no hydrogen or pores, so a deposited film may be denser or lighter. This composition may crystallise or unmix when it is really melted. In tests r²SCAN-D3 lowered the potential's resting cells by 20 to 75 meV/atom, so the potential's structures are approximate.", "check_against_measurements": "None of these values has been checked against measurements.", "atoms_in_the_cell": {"As": 10, "S": 62, "Si": 6}, "shows_crystalline_order": false, "formation_energy_ev_per_atom": -0.137, "r2scan_gap_ev": 2.04, "r2scan_gap_without_tail_states_ev": 2.511, "hse06_gap_ev": 2.8, "hse06_gap_without_tail_states_ev": 3.267, "relaxation": {"converged": true, "steps": 29, "energy_change_ev": -3.276, "largest_force_left_ev_per_angstrom": 0.058}, "structure_from_the_learned_potential": {"cubic_cell_side_angstrom": 13.011, "positions_angstrom": {"As": [[12.383, 7.725, 8.369], [5.176, 8.184, 12.977], [2.056, 9.442, 4.666], [1.759, 2.749, 5.629], [10.805, 3.117, 12.879], [3.628, 6.259, 4.0], [6.897, 2.996, 4.539], [10.445, 4.313, 7.2], [8.198, 11.68, 4.514], [9.429, 9.457, 9.115]], "S": [[6.037, 11.261, 3.949], [6.487, 6.339, 6.073], [6.77, 1.544, 2.778], [3.358, 1.709, 4.331], [2.48, 2.608, 0.896], [7.424, 4.333, 0.599], [9.013, 9.262, 2.396], [7.468, 1.343, 12.4], [2.464, 10.562, 0.64], [2.659, 5.708, 1.994], [6.623, 6.95, 11.693], [11.215, 10.679, 8.357], [5.092, 3.679, 11.04], [0.065, 5.569, 8.733], [2.785, 11.871, 2.183], [8.964, 9.553, 4.45], [7.981, 4.76, 3.61], [0.495, 3.185, 3.792], [9.974, 6.943, 0.362], [6.166, 4.65, 7.256], [1.026, 12.989, 2.301], [5.399, 11.396, 12.01], [12.556, 1.702, 12.493], [6.464, 10.068, 0.154], [7.715, 11.674, 6.746], [4.759, 8.112, 3.262], [11.885, 6.305, 12.997], [9.966, 7.425, 2.358], [12.099, 4.568, 1.063], [5.34, 10.689, 10.112], [4.255, 12.467, 6.753], [1.57, 10.062, 6.809], [5.041, 9.305, 6.782], [8.373, 4.115, 10.208], [1.763, 7.207, 4.884], [2.863, 1.339, 10.517], [3.785, 4.069, 1.529], [9.976, 2.078, 1.727], [3.936, 6.703, 9.888], [12.661, 4.799, 6.886], [12.694, 9.717, 2.113], [1.428, 8.941, 1.394], [12.865, 9.857, 4.15], [1.235, 0.362, 8.003], [4.754, 1.891, 10.027], [5.945, 7.282, 9.812], [10.951, 2.72, 8.75], [3.303, 10.601, 9.626], [0.062, 11.757, 11.302], [11.672, 0.287, 11.258], [0.146, 8.525, 10.357], [8.659, 1.914, 5.618], [9.038, 2.329, 9.369], [0.446, 0.96, 6.212], [4.127, 4.523, 7.405], [1.6, 2.105, 9.082], [10.208, 7.328, 8.936], [10.388, 2.94, 5.365], [8.308, 5.945, 5.243], [6.005, 7.243, 1.865], [3.469, 6.404, 7.957], [10.011, 9.917, 11.268]], "Si": [[3.492, 10.608, 7.482], [5.783, 11.16, 6.052], [7.098, 3.336, 11.765], [11.907, 10.236, 10.346], [7.929, 2.356, 1.217], [1.87, 1.887, 2.822]]}}, "structure_relaxed_by_dft": {"cubic_cell_side_angstrom": 13.011, "positions_angstrom": {"As": [[11.799, 7.835, 8.49], [4.964, 8.071, 0.364], [2.075, 9.322, 4.711], [2.126, 3.168, 6.159], [10.754, 2.862, 0.047], [3.267, 6.035, 3.756], [7.133, 2.639, 4.581], [10.459, 3.864, 6.993], [8.029, 11.338, 3.78], [9.013, 9.864, 9.221]], "S": [[5.8, 10.828, 3.578], [7.224, 6.814, 5.92], [6.448, 1.616, 2.641], [3.667, 2.194, 4.757], [2.49, 2.585, 1.314], [7.589, 4.183, 0.385], [9.854, 9.253, 2.043], [7.168, 1.162, 12.272], [2.59, 11.656, 1.071], [2.642, 5.876, 1.557], [5.753, 6.579, 11.848], [10.935, 10.896, 8.503], [5.256, 3.768, 10.716], [12.338, 5.667, 8.986], [2.82, 12.384, 2.959], [9.209, 9.388, 3.977], [7.823, 4.532, 3.556], [0.856, 3.714, 4.345], [10.397, 6.881, 12.89], [6.62, 5.786, 7.613], [1.031, 0.365, 3.377], [5.46, 11.195, 11.977], [12.651, 1.701, 12.629], [6.518, 9.715, 12.92], [7.774, 11.57, 6.041], [4.655, 7.847, 3.592], [12.114, 5.973, 0.647], [9.086, 7.387, 1.313], [11.572, 4.278, 1.646], [5.49, 10.923, 9.963], [4.28, 12.251, 6.511], [1.62, 9.838, 6.898], [5.176, 9.171, 6.726], [8.704, 3.69, 10.223], [1.54, 7.125, 4.736], [3.808, 0.879, 10.418], [3.785, 4.202, 1.267], [9.747, 1.58, 1.646], [3.118, 6.469, 9.809], [12.484, 4.945, 7.066], [0.097, 9.527, 2.018], [2.025, 9.672, 1.387], [0.047, 10.102, 4.032], [1.526, 0.321, 8.214], [5.122, 2.126, 9.445], [4.782, 7.616, 10.373], [10.737, 2.061, 8.368], [3.466, 10.417, 9.541], [12.924, 11.743, 11.411], [11.975, 0.563, 11.037], [12.716, 8.604, 10.442], [9.135, 1.584, 5.146], [8.755, 2.082, 8.865], [0.638, 1.514, 6.85], [4.747, 4.985, 7.245], [1.904, 1.419, 9.976], [9.577, 7.668, 8.968], [10.68, 2.882, 4.916], [8.665, 5.686, 5.015], [5.993, 7.202, 2.2], [3.344, 6.415, 7.786], [9.655, 10.227, 11.397]], "Si": [[3.602, 10.433, 7.419], [5.762, 10.955, 5.697], [7.133, 3.17, 11.571], [11.562, 10.404, 10.491], [7.786, 2.145, 1.068], [2.067, 2.232, 3.373]]}}, "run_times": ["a learned potential's quench at 0.5 K/ps in LAMMPS, 4 melts to a run, 4 runs (400 atoms): 4,640 to 7,470 s each on 4 vCPUs (AMD EPYC, Intel Xeon).", "a learned potential's quench of 6 small cells in LAMMPS (81 atoms): 266 s on 4 vCPUs (AMD EPYC).", "r²SCAN-D3 relaxation, 6 runs (78 to 83 atoms): 183 to 413 s each on 16 vCPUs (Intel Xeon).", "r²SCAN-D3 single point, 6 runs (78 to 83 atoms): 9 to 19 s each on 16 vCPUs (Intel Xeon).", "HSE06 single point, 5 runs (78 to 83 atoms): 22 to 50 s each on 16 vCPUs (Intel Xeon).", "HSE06 single point (83 atoms): 190 s on 16 vCPUs (Intel Xeon)."]}